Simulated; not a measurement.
{"series": "Adsorption of OHx on hydroxylated monoclinic HfO₂(-111), with 2.3 terminal OH, 2.3 bridging OH and 2.3 H₂O per nm²", "what_changes": "the number of H", "about": "These values are gathered from the members' own records, and the series may have further members that aren't given here. A pair of members is compared in the methods that have both. The methods disagree on it if two put it in opposite orders, each by more than any stated margin, and it's otherwise too close to tell if one is within that margin. Signs are counted likewise. A percentage is null where the mean size is within the margin. Agreement between methods doesn't show that they're right.", "quantities": [{"quantity": "adsorption energy, in eV", "methods_and_checks": ["Plane-wave PAW DFT, with one adsorbate in a periodic slab's cell. A learned potential proposed the poses, r²SCAN+rVV10 relaxed the best, and the other functionals took its lowest structure, which they relaxed again on metals and left as it was elsewhere, so another form may be lower in them. Each value is for the lowest structure found in which the adsorbate stays whole, counted from the clean slab and the free adsorbate, and is negative for binding. A member that reacted in every start, or in effect in its lowest structure, is missing. Reactions weren't searched for and no barrier was calculated, so a member with no remark on a lower product may be only metastable too. Members can also differ in their cell, as each one's coverage shows, and unlike surfaces in their slab's thickness and in how fully they're ended."], "members": [{"member": "O", "note": "0.8 per nm²; O bonded to the surface's Hf at 2.12 Å, reaching below the outermost atoms; its class is unchecked against measurements", "r²SCAN+rVV10": -2.5, "rev-vdW-DF2": -2.73, "RPBE-D3": -2.22, "HSE06-D3": -2.28, "ωB97M-V": -2.31}, {"member": "OH", "note": "0.8 per nm²; O bonded to the surface's Hf at 2.14 Å, hydrogen-bonded; its class is unchecked against measurements", "r²SCAN+rVV10": -1.47, "rev-vdW-DF2": -1.54, "RPBE-D3": -1.25, "HSE06-D3": -1.19, "ωB97M-V": -1.05}, {"member": "H2O", "note": "0.8 per nm²; O bonded to the surface's Hf at 2.28 Å, hydrogen-bonded; its class is unchecked against measurements", "r²SCAN+rVV10": -1.1, "rev-vdW-DF2": -0.92, "RPBE-D3": -0.77, "HSE06-D3": -1.01, "ωB97M-V": -1.03}], "agreement": {"margin": 0.05, "all methods": {"on_each_member's_sign": {"agree": 3, "disagree": 0}, "on_each_pair's_order": {"agree": 2, "disagree": 0, "too_close_to_tell": 1}}, "rev-vdW-DF2 against r²SCAN+rVV10": {"on_each_member's_sign": {"agree": 3, "disagree": 0}, "on_each_pair's_order": {"agree": 3, "disagree": 0}, "mean_difference": -0.04, "mean_absolute_difference_as_percent_of_the_mean_size": 9.5, "mean_absolute_difference_in_changes_between_members_as_percent_of_their_mean_size": 29.3}, "RPBE-D3 against r²SCAN+rVV10": {"on_each_member's_sign": {"agree": 3, "disagree": 0}, "on_each_pair's_order": {"agree": 3, "disagree": 0}, "mean_difference": 0.277, "mean_absolute_difference_as_percent_of_the_mean_size": 16.4, "mean_absolute_difference_in_changes_between_members_as_percent_of_their_mean_size": 7.9}, "HSE06-D3 against r²SCAN+rVV10": {"on_each_member's_sign": {"agree": 3, "disagree": 0}, "on_each_pair's_order": {"agree": 3, "disagree": 0}, "mean_difference": 0.197, "mean_absolute_difference_as_percent_of_the_mean_size": 11.6, "mean_absolute_difference_in_changes_between_members_as_percent_of_their_mean_size": 13.6}, "ωB97M-V against r²SCAN+rVV10": {"on_each_member's_sign": {"agree": 3, "disagree": 0}, "on_each_pair's_order": {"agree": 2, "disagree": 0, "too_close_to_tell": 1}, "mean_difference": 0.227, "mean_absolute_difference_as_percent_of_the_mean_size": 13.4, "mean_absolute_difference_in_changes_between_members_as_percent_of_their_mean_size": 25.0}}}]}